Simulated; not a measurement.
{"series": "Adsorption of the hydrides of C, N, O and F on amorphous Si₃N₄ with 4.3 F and 4.3 NH per nm²", "what_changes": "the element", "about": "These values are gathered from the members' own records, and the series may have further members that aren't given here. A pair of members is compared in the methods that have both. The methods disagree on it if two put it in opposite orders, each by more than any stated margin, and it's otherwise too close to tell if one is within that margin. Signs are counted likewise. A percentage is null where the mean size is within the margin. Agreement between methods doesn't show that they're right.", "quantities": [{"quantity": "adsorption energy, in eV", "methods_and_checks": ["Plane-wave PAW DFT, with one adsorbate in a periodic slab's cell. A learned potential proposed the poses, r²SCAN+rVV10 relaxed the best, and the other functionals took its lowest structure, which they relaxed again on metals and left as it was elsewhere, so another form may be lower in them. Each value is for the lowest structure found in which the adsorbate stays whole, counted from the clean slab and the free adsorbate, and is negative for binding. A member that reacted in every start, or in effect in its lowest structure, is missing. Reactions weren't searched for and no barrier was calculated, so a member with no remark on a lower product may be only metastable too. Members can also differ in their cell, as each one's coverage shows, and unlike surfaces in their slab's thickness and in how fully they're ended."], "members": [{"member": "CH4", "note": "0.9 per nm²; no bond to the surface; counted from a metastable form of the clean slab; its class is unchecked against measurements", "r²SCAN+rVV10": -0.23, "rev-vdW-DF2": -0.2, "RPBE-D3": -0.23, "HSE06-D3": -0.25, "ωB97M-V": -0.25}, {"member": "NH3", "note": "0.9 per nm²; N bonded to the surface's Si at 2.01 Å, hydrogen-bonded; counted from a metastable form of the clean slab; its class is unchecked against measurements", "r²SCAN+rVV10": -0.81, "rev-vdW-DF2": -0.75, "RPBE-D3": -0.71, "HSE06-D3": -0.79, "ωB97M-V": -0.75}, {"member": "H2O", "note": "0.9 per nm²; hydrogen-bonded; counted from a metastable form of the clean slab; the search also met a lower product of a reaction, at -1.68 eV in r²SCAN+rVV10; its class is unchecked against measurements", "r²SCAN+rVV10": -0.62, "rev-vdW-DF2": -0.56, "RPBE-D3": -0.55, "HSE06-D3": -0.6, "ωB97M-V": -0.58}, {"member": "HF", "note": "0.9 per nm²; hydrogen-bonded; counted from a metastable form of the clean slab; its class is unchecked against measurements", "r²SCAN+rVV10": -0.62, "rev-vdW-DF2": -0.56, "RPBE-D3": -0.52, "HSE06-D3": -0.57, "ωB97M-V": -0.54}], "agreement": {"margin": 0.05, "all methods": {"on_each_member's_sign": {"agree": 4, "disagree": 0}, "on_each_pair's_order": {"agree": 5, "disagree": 0, "too_close_to_tell": 1}}, "rev-vdW-DF2 against r²SCAN+rVV10": {"on_each_member's_sign": {"agree": 4, "disagree": 0}, "on_each_pair's_order": {"agree": 5, "disagree": 0, "too_close_to_tell": 1}, "mean_difference": 0.0525, "mean_absolute_difference_as_percent_of_the_mean_size": 9.2, "mean_absolute_difference_in_changes_between_members_as_percent_of_their_mean_size": 5.2}, "RPBE-D3 against r²SCAN+rVV10": {"on_each_member's_sign": {"agree": 4, "disagree": 0}, "on_each_pair's_order": {"agree": 5, "disagree": 0, "too_close_to_tell": 1}, "mean_difference": 0.0675, "mean_absolute_difference_as_percent_of_the_mean_size": 11.8, "mean_absolute_difference_in_changes_between_members_as_percent_of_their_mean_size": 19.0}, "HSE06-D3 against r²SCAN+rVV10": {"on_each_member's_sign": {"agree": 4, "disagree": 0}, "on_each_pair's_order": {"agree": 5, "disagree": 0, "too_close_to_tell": 1}, "mean_difference": 0.0175, "mean_absolute_difference_as_percent_of_the_mean_size": 4.8, "mean_absolute_difference_in_changes_between_members_as_percent_of_their_mean_size": 12.1}, "ωB97M-V against r²SCAN+rVV10": {"on_each_member's_sign": {"agree": 4, "disagree": 0}, "on_each_pair's_order": {"agree": 5, "disagree": 0, "too_close_to_tell": 1}, "mean_difference": 0.04, "mean_absolute_difference_as_percent_of_the_mean_size": 8.8, "mean_absolute_difference_in_changes_between_members_as_percent_of_their_mean_size": 18.4}}}]}